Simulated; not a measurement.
{"reaction": "RhCl(PF3)2 + SiCl3 → Rh(PF3)2 + SiCl4", "what": "Abstraction in the gas: SiCl3 takes Cl from Rh.", "about": "One reaction of two uncharged molecules in the gas. The first is a precursor for atomic layer or chemical vapour deposition, a fragment of one or the product of its earlier exchanges, and the other a co-reactant, etchant, by-product or radical that it may meet. Such reactions run where doses overlap, and are only analogues of those on a surface. The reaction was listed by rule, so the same pair may react faster in another way, and its molecules may never have been made. Each is taken as a monomer, though some, such as BH3 and many of Al's, dimerise. Formulas show which atoms are joined, and no multiple bonds.", "method": {"program": "PySCF 2.15.1, in Gaussian basis sets with density fitting. Elements beyond Kr have scalar-relativistic core potentials, and lighter ones no relativity.", "search": "The learned potential OrbMol-v2 searched each molecule's shapes, conformers and spins. It sought the path from random guesses with the bonds half made, and by drawing the free molecules together, and followed each saddle down on both sides. Isomers of one complex are taken to interconvert freely.", "structures": "The lowest few forms of each molecule and the lowest path's saddles were relaxed in ωB97X-D3(BJ), in def2-TZVP with def2-SVP on C and H. So were that path's intermediates, and the reactants' complex and the deepest one where the potential binds them by over 34 kJ/mol, in one whole spin. That functional also gave the harmonic vibrations (by finite differences), the dipoles, the Mayer bond orders and the Hirshfeld charges, whose free atoms are spherical, spin-restricted Hartree–Fock ones.", "energies": "Single points on those structures in def2-TZVPD, with no counterpoise correction. ωB97M-V is the main method, and each molecule has the spin that is lowest in it. Open shells are unrestricted, and so is a singlet saddle, pair's complex or molecule with a partly filled d shell, where ωB97X-D3(BJ) finds that lower. Those states were tested for stability only in that functional, from which the others start. The d⁰ molecules of Cr, Ru and Os were tested too, unless a doubt says otherwise, but are taken as open shells only where all four functionals prefer that by 8 kJ/mol or more, since exact exchange favours it. Other singlet molecules are restricted and untested. r²SCAN has no exact exchange, and usually puts barriers too low. Spin–orbit coupling is left out, but for the levels of free O, OH and halogen atoms, which are from separate first-order PBE0 runs in our DFT code.", "CCSD(T)": "On restricted Hartree–Fock orbitals with a frozen core, in def2-TZVPP, plus MP2's change on going to def2-QZVPP. It isn't extrapolated to a complete basis. Transition metals' outer s and p shells, and the d shells of Ga to Br and In to I, are correlated in these valence bases with no counterpoise correction, which overbinds their saddles and complexes (by up to 26 kJ/mol, or 39%, in a few tests in MP2).", "thermal_terms": "Ideal gases at 1 bar, of rigid rotors with unscaled harmonic vibrations, each in one conformer. The entropy of modes under about 100 cm⁻¹ is damped by Grimme's formula. All the methods share these terms.", "rates": "Transition-state theory from the free reactants over each saddle, with Eckart's tunnelling. That is in series with their meeting, as hard spheres 5 Å across, and with the products' parting, by detailed balance with such a meeting (or for a single product, with its falling apart at kT/h). They're forward rates, in the limit of high pressure, with any complex in a steady state. An error of 10 kJ/mol changes one eightfold at 300 °C. The shared entropies' error can be tenfold too, and isn't in the spread."}, "known_errors": ["Against measurements on small molecules, ωB97M-V missed three of our five marks. Its reaction enthalpies are off by 7 kJ/mol on average (8%) in 27 cases with no transition metal, which passed, and by 20 (24%) in 14 with one, which missed. Its 16 rates of abstraction are off threefold on average, which passed. Its 12 other rates are off twentyfold, and their changes between like cases by 106%, which missed. The worst are its only two of transition metals: Ti(NMe2)4 with NH3 is ten million times too slow, for no known reason, and Fe(CO)4 with H2, which changes spin, 20,000 times too fast. Its 20 activation energies are off by 7 kJ/mol (42%), which missed. In that order CCSD(T), which lacks that Ti case, is off by 6%, 16%, elevenfold, eightfold and 21%. Four more cases have no calculated rate. Nearly all the rates are of silanes and germanes, and none is of Mo, W, Ru, Rh or Ir, nor of an exchange between centres, a silylation, an addition to an oxo or a transfer of O.", "In 47 random cases with a rate, most of them small, a separate search from other random starts gave one over ten times higher in 1 (2%), by 300,000 times, and over ten times lower in 2.", "DFT refines only the potential's lowest saddle for a stage, unless that fails. "], "molecules": {"RhCl(PF3)2": {"spin": "singlet", "reacting_bonds": ["Rh–Cl 2.26 Å, order 0.86"], "charges_e": ["Rh +0.13"], "dipole_D": 2.99, "symmetry_number": 1}, "SiCl3": {"spin": "doublet", "dipole_D": 0.59, "symmetry_number": 3}, "Rh(PF3)2": {"spin": "doublet", "charges_e": ["Rh +0.07"], "dipole_D": 3.05, "symmetry_number": 2}, "SiCl4": {"spin": "singlet", "reacting_bonds": ["Si–Cl 2.02 Å, order 1.25"], "charges_e": ["Si +0.34"], "dipole_D": 0.01, "symmetry_number": 12}}, "reaction_enthalpy_at_298_K_kJ_mol": {"ωB97M-V": -111.5, "PW6B95-D3(BJ)": -99.5, "PBE0-D3(BJ)": -93.0, "r²SCAN-D4": -70.4, "CCSD(T)": -89.8, "range": "41.1 kJ/mol, 44% of their mean size", "signs": "agree"}, "of_which_zero_point_kJ_mol": -0.8, "reaction_entropy_at_298_K_J_mol_K": -12.3, "ωB97M-V_reaction_free_energy_at_1_bar_kJ_mol": {"100 °C": -107.2, "200 °C": -106.5, "300 °C": -105.9, "400 °C": -105.4}, "paths": [{"whole_spin": "doublet", "tries": 88, "path": "The lowest found. A lower one may exist.", "stages": [{"no_saddle_in_DFT": "On the potential the free reactants can fall together into the products' complex with no barrier. ωB97X-D3(BJ) single points at 16 places on that approach, from -7 to -162 kJ/mol over those molecules in their lowest spins, rise by 9 kJ/mol, so there may be a barrier of up to about that, but a search from their top found no saddle of this reaction."}], "lowest_complexes_found": [{"what": "the reactants' complex", "enthalpy_over_the_free_reactants_at_298_K_kJ_mol": {"ωB97M-V": -195.0, "PW6B95-D3(BJ)": -185.5, "PBE0-D3(BJ)": -187.4, "r²SCAN-D4": -186.1, "range": "9.5 kJ/mol, 5% of their mean size", "signs": "agree"}, "entropy_at_298_K_J_mol_K": -174.3, "parting": ["Rh–Cl 2.27 Å, order 1.01"], "forming": ["Si–Cl 3.21 Å, order 0.00"], "other_bonds_between_the_two": ["Rh–Si 2.25 Å, order 1.06"], "charge_on_the_first_reactants_atoms_e": 0.05, "spin_on_them": 0.96}]}], "rates": {"no_saddle": "The methods enter only by the reaction's free energy, so their agreement says nothing of the rate's error.", "°C": [100, 200, 300, 400], "log10_rate_constant_cm3_per_molecule_and_s": {"hard spheres": [-9.6, -9.6, -9.5, -9.5]}, "ωB97M-V_log10_chance_per_collision": [0.0, 0.0, 0.0, 0.0], "ωB97M-V_limited_at_300_°C_by": "the reactants' meeting, so this is only a ceiling, and the need to line up can make the real rate far lower"}, "doubts": ["Some of these results are doubtful; see the notes after them."], "notes_on_the_results": {"doubts": ["A stage of the doublet path has no saddle in DFT, and its rate takes that stage to be no bottleneck."]}, "run_times": ["search over shapes, conformers and spins, with the learned potential OrbMol-v2, 4 runs (4 to 10 atoms): 10 to 20 s each on 4 vCPUs (AMD EPYC, Intel Xeon).", "ωB97X-D3(BJ) relaxations and vibrations, and single points in four functionals, in PySCF, 2 runs (9 to 10 atoms): 1,145 to 1,721 s each on 16 vCPUs (AMD EPYC).", "ωB97X-D3(BJ) relaxations and vibrations, and single points in four functionals, in PySCF (4 atoms): 217 s on 4 vCPUs (AMD EPYC).", "ωB97X-D3(BJ) relaxations and vibrations, and single points in four functionals, in PySCF (5 atoms): 105 s on 8 vCPUs (AMD EPYC).", "search for a reaction's path, with the learned potential OrbMol-v2 (14 atoms): 323 s on 16 vCPUs (AMD EPYC).", "ωB97X-D3(BJ) single points along a path, and a saddle search from its top, in PySCF (14 atoms): 27,747 s on 32 vCPUs (AMD EPYC).", "ωB97X-D3(BJ) relaxation of a complex, its vibrations, and single points in four functionals, in PySCF (14 atoms): 3,378 s on 32 vCPUs (AMD EPYC).", "CCSD(T) in a triple-zeta basis, and MP2 in that and a quadruple-zeta one, in PySCF, 2 runs (9 to 10 atoms): 4,893 to 11,362 s each on 32 vCPUs (AMD EPYC, Intel Xeon).", "CCSD(T) in a triple-zeta basis, and MP2 in that and a quadruple-zeta one, in PySCF, 2 runs (4 to 5 atoms): 164 to 302 s each on 8 vCPUs (AMD EPYC)."]}